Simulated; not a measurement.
{"series": "Core-level shifts of the host's atoms around a guest on a site of Si next to an interstitial Ni in silicon", "what_changes": "the guest and the charge, and with them at times the shape or the kind of site", "about": "These values are gathered from the members' own records, and the series may have further members that aren't given here. A pair of members is compared in the methods that have both. The methods disagree on it if two put it in opposite orders, each by more than any stated margin, and it's otherwise too close to tell if one is within that margin. Signs are counted likewise. A percentage is null where the mean size is within the margin. Agreement between methods doesn't show that they're right.", "quantities": [{"quantity": "the Si 2p shift of the defect's own Si, or else of the one whose bonds it changes most, or if our count of bonds finds none, of the one within 5.5 Å that has the largest initial-state shift, against its own site in the perfect crystal (or, if it's on none, the mean of the sites), in eV", "methods_and_checks": ["Each is a ΔSCF shift in VASP, with a whole core hole, on r²SCAN's structure in a cell of 216 sites, and is positive for a higher binding energy. A small v is a vacancy. This method missed its lab check: r²SCAN's shifts of hosts' atoms were a mean 56% off those measured for the same bonds at surfaces, at interfaces and in films, mostly too large at charged defects and too small at neutral ones, and its shifts of guests were 89% off. That of Si–H in silicon had the wrong sign, and no metal's line was checked. In our tests on a few gas molecules, the frozen core of this PAW file for Si made Si 2p shifts about 10% larger than all-electron ΔSCF's in PySCF with bonds to F or Cl, and about 20% with bonds to O. With one k-point, atoms that should be alike beside a deep defect in silicon can differ in their places and shifts, and the most shifted of them is the one given. "], "members": [{"member": "Al_Si–Ni_i(-1)", "note": "The Si is on or near a site of its own, 2.4 Å from the nearest part of the defect, and has 3 Si at 2.34 to 2.38 Å, 1 Ni at 2.37 Å and 1 Al at 2.48 Å.", "r²SCAN": -0.73, "HSE06": -0.75, "PBEsol": -0.67}, {"member": "B_Si–Ni_i(-1)", "note": "The Si is on or near a site of its own, 2.1 Å from the nearest part of the defect, and has 1 B at 2.14 Å, 1 Ni at 2.37 Å and 3 Si at 2.37 to 2.43 Å.", "r²SCAN": -0.23, "HSE06": -0.24, "PBEsol": -0.21}, {"member": "C_Si–Ni_i(0)", "note": "The Si is on or near a site of its own, 2.0 Å from the nearest part of the defect, and has 1 C at 2.00 Å, 1 Ni at 2.26 Å and 3 Si at 2.39 to 2.49 Å.", "r²SCAN": 0.63, "HSE06": 0.64, "PBEsol": 0.57}, {"member": "Ga_Si–Ni_i(-1)", "note": "The Si is on or near a site of its own, 2.4 Å from the nearest part of the defect, and has 3 Si at 2.34 Å and 1 Ga at 2.39 Å.", "r²SCAN": -0.72, "HSE06": -0.74, "PBEsol": -0.66}, {"member": "In_Si–Ni_i(+1)", "note": "The Si is on or near a site of its own, 2.3 Å from the nearest part of the defect, and has 1 Ni at 2.32 Å, 3 Si at 2.33 to 2.36 Å and 1 In at 2.73 Å. Another Si's initial-state shift in r²SCAN is the other way, -0.16 eV against this one's +0.37. With the hole the lowest empty level lies only 0.19 eV in r²SCAN and 0.16 eV in PBEsol above the highest filled one, at this k-point, and the far atoms feel only part of the charge that they do of a hole in the perfect crystal (59% in r²SCAN, 73% in HSE06 and 59% in PBEsol). So some charge may have fallen towards that hole, or another final state may lie close by, and this shift is less sure.", "r²SCAN": 0.12, "HSE06": 0.22, "PBEsol": 0.1}, {"member": "In_Si–Ni_i(-1)", "note": "The Si is on or near a site of its own, 2.5 Å from the nearest part of the defect, and has 3 Si at 2.32 to 2.33 Å and 1 In at 2.53 Å.", "r²SCAN": -0.84, "HSE06": -0.86, "PBEsol": -0.76}, {"member": "N_Si–Ni_i(+1)", "note": "The Si is on or near a site of its own, 1.9 Å from the nearest part of the defect, and has 1 N at 1.93 Å, 3 Si at 2.36 to 2.45 Å and 1 Ni at 2.42 Å.", "r²SCAN": 1.29, "HSE06": 1.37, "PBEsol": 1.17}, {"member": "S_Si–Ni_i(+2)", "note": "The Si is on or near a site of its own, 2.4 Å from the nearest part of the defect, and has 3 Si at 2.35 to 2.36 Å and 1 S at 2.36 Å. With the hole the lowest empty level lies only 0.10 eV in r²SCAN and 0.03 eV in PBEsol above the highest filled one, at this k-point, and the far atoms feel only part of the charge that they do of a hole in the perfect crystal (62% in PBEsol). So some charge may have fallen towards that hole, or another final state may lie close by, and this shift is less sure.", "r²SCAN": 1.44, "HSE06": 1.55, "PBEsol": 1.3}, {"member": "S_Si–Ni_i(0)", "note": "The Si is on or near a site of its own, 2.3 Å from the nearest part of the defect, and has 1 Ni at 2.29 Å, 3 Si at 2.35 to 2.40 Å and 1 S at 2.37 Å. Another Si's initial-state shift in r²SCAN is the other way, -0.54 eV against this one's +0.68.", "r²SCAN": 0.61, "HSE06": 0.68, "PBEsol": 0.54}, {"member": "Se_Si–Ni_i(+2)", "note": "The Si is on or near a site of its own, 2.5 Å from the nearest part of the defect, and has 3 Si at 2.35 Å and 1 Se at 2.49 Å. With the hole the lowest empty level lies only 0.04 eV in r²SCAN above the highest filled one, at this k-point, and the far atoms feel only part of the charge that they do of a hole in the perfect crystal (72% in HSE06). So some charge may have fallen towards that hole, or another final state may lie close by, and this shift is less sure.", "r²SCAN": 1.31, "HSE06": 1.44}, {"member": "Se_Si–Ni_i(0)", "note": "The Si is on or near a site of its own, 2.5 Å from the nearest part of the defect, and has 3 Si at 2.33 to 2.35 Å and 1 Se at 2.48 Å.", "r²SCAN": 0.28, "HSE06": 0.26, "PBEsol": 0.3}], "agreement": {"margin": 0.1, "all methods": {"on_each_member's_sign": {"agree": 10, "disagree": 0, "too_close_to_tell": 1}, "on_each_pair's_order": {"agree": 49, "disagree": 0, "too_close_to_tell": 6}}, "HSE06 against r²SCAN": {"on_each_member's_sign": {"agree": 11, "disagree": 0}, "on_each_pair's_order": {"agree": 51, "disagree": 0, "too_close_to_tell": 4}, "mean_difference": 0.0373, "mean_absolute_difference_as_percent_of_the_mean_size": 7.2, "mean_absolute_difference_in_changes_between_members_as_percent_of_their_mean_size": 6.9}, "PBEsol against r²SCAN": {"on_each_member's_sign": {"agree": 9, "disagree": 0, "too_close_to_tell": 1}, "on_each_pair's_order": {"agree": 41, "disagree": 0, "too_close_to_tell": 4}, "mean_difference": -0.017, "mean_absolute_difference_as_percent_of_the_mean_size": 9.4, "mean_absolute_difference_in_changes_between_members_as_percent_of_their_mean_size": 9.5}}}]}